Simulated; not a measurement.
{"material": "P4₂/mnm SnO₂(110) on F-43m SiC(110)", "family": "junctions of semiconductors and insulators", "design": {"substrate": "SiC", "film": "SnO2", "fit": 1}, "method": "One abrupt interface between two stoichiometric slabs in vacuum, at 0 K, with the film strained to the substrate. Indices are on the axes of each space group's standard setting. Each crystal was relaxed beforehand in r²SCAN+rVV10 in VASP. The learned potential PET-MAD ranked its faces and endings, and with D3 chose the arrangement, and but for magnetic metals and some other magnets set the film's thinning and inner displacements and each slab's far face, which DFT holds as they are. r²SCAN+rVV10 in our DFT code (PAW, 480 eV, dipole correction) relaxed up to 6 Å on each side of the interface, and the same atoms of each slab alone, for up to three pairs of endings. The values are those of the pair with the highest work of separation less the cost of its two cuts, which is the potential's less what the bare slabs gain in DFT. Band edges are those of the unstrained bulk crystals in HSE06, plus any spin–orbit shift from r²SCAN in VASP, lined up by the atoms' potentials in each slab's middle, and followed to the interface along any field there.", "check_against_measurements": {"summary": "The valence offsets were compared with published measurements on 103 pairs, whatever face was measured, and the conduction offsets on 40, many of them derived from measured gaps. They were 0.91 and 0.93 eV off (root mean square). Half of the valence offsets were within 0.38 eV, but 19 missed by over 1 eV, and the worst by 3.9 eV. Sorted afterwards, those with a face that is said to be made neutral by a partly filled plane, or with a warning of a field, did no better than predicting no change, and those with a gap of over 6 eV were about 1.2 eV off. The work and the dipole are unchecked. About a fifth of the library was added after this comparison: most of its magnets, ordered alloys and semimetals, every crystal of over 24 atoms, and those with Pr, Nd or a noble gas.", "properties": {"valence offset": {"bar": "missed, with a mean error in a change of 0.92 eV, against a bar of 0.35 and 1.76 for predicting no change", "least_change_taken_as_resolved": "0.95 eV"}, "conduction offset": {"bar": "missed, with a mean error in a change of 0.70 eV, against a bar of 0.35 and 1.42 for predicting no change", "least_change_taken_as_resolved": "0.95 eV"}}}, "known_limit": "Our DFT code often warns that a k-mesh, which is shifted off Γ, lacks the crystal's symmetry. For 107 bulk crystals with that warning, the HSE06 gaps were within 0.1 eV of VASP's. Its effect on the slabs is untested.", "warnings": ["Nothing tests how far the two crystals would react in time, or whether this interface could be grown. Other faces, endings or oxygen contents can give very different values."], "caution": "Some of these results are doubtful; see the notes after them.", "substrate": {"formula": "SiC", "space_group": "F-43m", "lattice_lengths_A": [4.35, 4.35, 4.35], "face": "(110)", "cells_in_the_ending": 1, "outer_planes_before_relaxing": "SiC, SiC at 1.5 Å", "on_the_relaxed_bare_face": "each element's outermost atom lies at a depth of 0.0 Å for C and 0.2 Å for Si", "hse06_gap_eV": 2.22, "r2scan_rvv10_gap_without_spin_orbit_coupling_eV": 1.68, "spin_orbit_coupling_included": false, "bare_ionisation_energy_eV": 6.71, "bare_electron_affinity_eV": 4.49}, "film": {"formula": "SnO2", "space_group": "P4_2/mnm", "lattice_lengths_A": [4.752, 4.752, 3.205], "face": "(110)", "cells_in_the_ending": 1, "outer_planes_before_relaxing": "O, Sn₂O₂ at 1.3 Å, O at 2.6 Å", "on_the_relaxed_bare_face": "each element's outermost atom lies at a depth of 0.0 Å for O and 1.2 Å for Sn", "note": "The lattice lengths are the unstrained crystal's, and the bare levels the strained film's.", "hse06_gap_eV": 2.85, "r2scan_rvv10_gap_without_spin_orbit_coupling_eV": 1.75, "spin_orbit_coupling_included": true, "bare_ionisation_energy_eV": 9.39, "bare_electron_affinity_eV": 6.54}, "fit": "2 cells of SnO₂(110) on 3 of SiC(110), with [001] along [1-10], in 40.1 Å² and 144 atoms; the film is strained by −2.9% and −4.0% in the plane and +1.7% along its normal", "values": {"valence_offset_eV": -1.79, "conduction_offset_eV": -1.16, "work_of_separation_J_per_m2": 1.81, "shortest_distance_across_A": 1.68, "interface_dipole_eV": 0.89, "alignment": "staggered (type II), with the lower conduction edge in SnO₂ and the higher valence edge in SiC"}, "standard_errors": {}, "definitions": {"valence_offset_eV": "The film's valence edge less the substrate's.", "conduction_offset_eV": "The film's conduction edge less the substrate's.", "work_of_separation_J_per_m2": "The energy to part the interface into two relaxed slabs, with the film still strained.", "shortest_distance_across_A": "The shortest distance between an atom of the substrate and one of the film.", "interface_dipole_eV": "How far joining raises the film's levels against the substrate's, from where a common vacuum level puts them."}, "search": ["the learned potential PET-MAD, with D3's dispersion, relaxed 32 placings, and has a work of separation of 1.86 J/m² for this one", "SiC ends, before relaxing and in one cell of its face, in SiC, SiC at 1.5 Å", "SnO₂ ends, before relaxing and in one cell of its face, in O, Sn₂O₂ at 1.3 Å, O at 2.6 Å"], "other_endings": [], "bonding": "shortest distance across 1.68 Å (O–Si, the film's atom first); contacts within 1.17 times their covalent radii and 0.7 Å of both atoms' shortest: O–Si 5.0 per nm² at 1.68–1.76 Å, Sn–Si 2.5 per nm² at 2.71 Å", "structure": {"cell_A": [[3.076, 0.0, 0.0], [0.0, 13.051, 0.0], [0.0, 0.0, 51.2]], "symbols": "Si C Si C Si C Si C Si C Si C Si C Si C Si C Si C Si C Si C Si C Si C Si C Si C Si C Si C Si C Si C Si C Si C Si C Si C Si C Si C Si C Si C Si C Si C Si C Si C Si C Si C Si C Si C O Sn Sn O O O O Sn Sn O O O O Sn Sn O O O O Sn Sn O O O O Sn Sn O O O O Sn Sn O O O O Sn Sn O O O O Sn Sn O O O O Sn Sn O O O O Sn Sn O O O O Sn Sn O O O O Sn Sn O O O", "substrate_atoms": 72, "positions_from_the_learned_potential_A": [[1.53, 1.95, 6.8], [3.07, 1.13, 6.56], [3.08, 0.0, 8.03], [1.54, 3.29, 8.07], [1.54, 2.17, 9.64], [3.07, 1.08, 9.61], [3.08, 0.0, 11.15], [1.54, 3.27, 11.16], [1.54, 2.18, 12.69], [0.0, 1.09, 12.69], [0.0, 0.0, 14.23], [1.54, 3.26, 14.23], [1.54, 2.18, 15.77], [0.0, 1.09, 15.77], [0.0, 0.0, 17.31], [1.54, 3.26, 17.31], [1.54, 2.19, 18.88], [3.08, 1.1, 18.85], [0.0, 0.04, 20.42], [1.54, 3.25, 20.44], [1.54, 2.22, 22.1], [3.08, 1.12, 22.04], [3.07, 12.8, 23.38], [1.54, 3.44, 23.54], [1.53, 6.3, 6.8], [3.07, 5.48, 6.56], [3.08, 4.35, 8.03], [1.54, 7.64, 8.07], [1.54, 6.52, 9.64], [3.07, 5.43, 9.61], [3.08, 4.35, 11.15], [1.54, 7.62, 11.16], [1.54, 6.53, 12.69], [0.0, 5.44, 12.69], [0.0, 4.35, 14.23], [1.54, 7.61, 14.23], [1.54, 6.53, 15.77], [0.0, 5.44, 15.77], [0.0, 4.35, 17.31], [1.54, 7.61, 17.31], [1.54, 6.49, 18.83], [0.0, 5.41, 18.84], [0.0, 4.34, 20.43], [1.54, 7.59, 20.32], [1.54, 6.54, 21.91], [0.0, 5.47, 21.92], [0.0, 4.45, 23.52], [1.54, 7.76, 23.26], [1.53, 10.65, 6.8], [3.07, 9.83, 6.56], [3.08, 8.7, 8.03], [1.54, 11.99, 8.07], [1.54, 10.87, 9.64], [3.07, 9.79, 9.61], [3.08, 8.7, 11.15], [1.54, 11.97, 11.16], [1.54, 10.88, 12.69], [0.0, 9.79, 12.69], [0.0, 8.7, 14.23], [1.54, 11.96, 14.23], [1.54, 10.88, 15.77], [0.0, 9.79, 15.77], [0.0, 8.7, 17.31], [1.54, 11.96, 17.31], [1.54, 10.88, 18.83], [3.08, 9.79, 18.82], [3.08, 8.66, 20.33], [1.54, 12.0, 20.33], [1.54, 10.8, 21.82], [3.07, 9.77, 21.81], [3.07, 8.7, 23.39], [1.54, 11.93, 23.18], [3.07, 3.09, 44.64], [3.07, 6.2, 43.12], [1.53, 2.91, 43.44], [1.54, 7.36, 43.67], [1.54, 4.94, 43.12], [3.07, 2.74, 41.97], [3.07, 6.32, 41.13], [3.07, 9.45, 39.91], [1.54, 6.21, 39.79], [1.54, 4.23, 39.94], [1.54, 8.19, 39.75], [3.07, 6.19, 38.5], [3.07, 9.46, 37.77], [3.07, 6.2, 36.43], [1.54, 9.46, 36.43], [1.54, 7.47, 36.43], [1.54, 4.92, 36.42], [3.07, 9.46, 35.08], [3.07, 6.2, 34.35], [3.07, 9.46, 33.01], [1.54, 6.2, 33.01], [1.54, 4.2, 33.01], [1.54, 8.19, 33.0], [3.07, 6.19, 31.66], [3.07, 9.46, 30.94], [3.07, 6.2, 29.6], [1.54, 9.46, 29.55], [1.54, 7.48, 29.53], [1.54, 4.93, 29.57], [3.07, 9.51, 28.15], [3.08, 6.19, 27.48], [3.07, 9.43, 26.05], [1.54, 6.13, 26.17], [1.54, 4.17, 26.44], [1.54, 8.1, 26.22], [3.08, 5.63, 24.78], [3.07, 9.62, 44.64], [3.07, 12.72, 43.12], [1.53, 9.43, 43.44], [1.54, 0.84, 43.67], [1.54, 11.46, 43.12], [3.07, 9.26, 41.97], [3.07, 12.84, 41.13], [3.07, 2.93, 39.91], [1.54, 12.74, 39.79], [1.54, 10.75, 39.94], [1.54, 1.67, 39.75], [3.07, 12.72, 38.5], [3.07, 2.93, 37.77], [3.07, 12.72, 36.43], [1.54, 2.93, 36.43], [1.54, 0.94, 36.43], [1.54, 11.45, 36.42], [3.07, 2.93, 35.08], [3.07, 12.72, 34.35], [3.07, 2.93, 33.01], [1.54, 12.72, 33.01], [1.54, 10.73, 33.01], [1.54, 1.66, 33.0], [3.07, 12.72, 31.66], [3.07, 2.93, 30.94], [3.07, 12.71, 29.65], [1.54, 2.93, 29.62], [1.54, 0.93, 29.57], [1.54, 11.44, 29.61], [3.07, 2.92, 28.32], [3.07, 12.63, 27.58], [3.08, 2.91, 26.27], [1.54, 12.74, 26.32], [1.54, 10.78, 26.01], [1.54, 1.67, 26.43], [3.08, 0.18, 25.0]], "relaxed_positions_A": [[1.53, 1.95, 6.8], [3.07, 1.13, 6.56], [3.08, 0.0, 8.03], [1.54, 3.29, 8.07], [1.54, 2.17, 9.64], [3.07, 1.08, 9.61], [3.08, 0.0, 11.15], [1.54, 3.27, 11.16], [1.54, 2.18, 12.69], [0.0, 1.09, 12.69], [0.0, 0.0, 14.23], [1.54, 3.26, 14.23], [1.54, 2.18, 15.77], [0.0, 1.09, 15.77], [0.0, 0.0, 17.31], [1.54, 3.26, 17.31], [1.54, 2.19, 18.88], [3.08, 1.11, 18.86], [0.0, 0.06, 20.43], [1.54, 3.25, 20.46], [1.54, 2.24, 22.12], [3.08, 1.12, 22.06], [3.08, 12.81, 23.39], [1.54, 3.44, 23.6], [1.53, 6.3, 6.8], [3.07, 5.48, 6.56], [3.08, 4.35, 8.03], [1.54, 7.64, 8.07], [1.54, 6.52, 9.64], [3.07, 5.43, 9.61], [3.08, 4.35, 11.15], [1.54, 7.62, 11.16], [1.54, 6.53, 12.69], [0.0, 5.44, 12.69], [0.0, 4.35, 14.23], [1.54, 7.61, 14.23], [1.54, 6.53, 15.77], [0.0, 5.44, 15.77], [0.0, 4.35, 17.31], [1.54, 7.61, 17.31], [1.54, 6.49, 18.83], [0.0, 5.41, 18.85], [-0.0, 4.34, 20.43], [1.54, 7.59, 20.33], [1.54, 6.53, 21.9], [0.0, 5.48, 21.94], [0.0, 4.46, 23.53], [1.54, 7.84, 23.18], [1.53, 10.65, 6.8], [3.07, 9.83, 6.56], [3.08, 8.7, 8.03], [1.54, 11.99, 8.07], [1.54, 10.87, 9.64], [3.07, 9.79, 9.61], [3.08, 8.7, 11.15], [1.54, 11.97, 11.16], [1.54, 10.88, 12.69], [0.0, 9.79, 12.69], [0.0, 8.7, 14.23], [1.54, 11.96, 14.23], [1.54, 10.88, 15.77], [0.0, 9.79, 15.77], [0.0, 8.7, 17.31], [1.54, 11.96, 17.31], [1.54, 10.89, 18.83], [3.08, 9.8, 18.83], [3.08, 8.66, 20.33], [1.54, 12.01, 20.34], [1.54, 10.83, 21.81], [3.08, 9.79, 21.79], [3.08, 8.77, 23.42], [1.54, 11.9, 23.22], [3.07, 3.05, 44.66], [3.07, 6.16, 43.14], [1.53, 2.87, 43.47], [1.54, 7.32, 43.7], [1.54, 4.9, 43.15], [3.07, 2.7, 42.0], [3.07, 6.28, 41.16], [3.07, 9.41, 39.93], [1.54, 6.17, 39.81], [1.54, 4.19, 39.97], [1.54, 8.15, 39.77], [3.08, 6.15, 38.52], [3.07, 9.42, 37.8], [3.08, 6.16, 36.45], [1.54, 9.42, 36.45], [1.54, 7.43, 36.45], [1.54, 4.88, 36.45], [3.08, 9.42, 35.1], [3.07, 6.16, 34.38], [3.08, 9.42, 33.03], [1.54, 6.16, 33.03], [1.54, 4.16, 33.04], [1.54, 8.15, 33.03], [3.08, 6.15, 31.69], [3.07, 9.42, 30.96], [3.08, 6.16, 29.62], [1.54, 9.42, 29.57], [1.54, 7.44, 29.59], [1.54, 4.89, 29.62], [3.08, 9.45, 28.19], [3.08, 6.17, 27.53], [3.08, 9.41, 26.04], [1.54, 6.1, 26.22], [1.54, 4.15, 26.48], [1.54, 8.06, 26.22], [3.08, 5.68, 24.79], [3.07, 9.58, 44.66], [3.07, 12.68, 43.14], [1.53, 9.39, 43.47], [1.54, 0.8, 43.7], [1.54, 11.42, 43.15], [3.07, 9.22, 42.0], [3.07, 12.8, 41.16], [3.07, 2.89, 39.93], [1.54, 12.7, 39.81], [1.54, 10.71, 39.97], [1.54, 1.63, 39.77], [3.08, 12.68, 38.52], [3.07, 2.89, 37.8], [3.08, 12.68, 36.45], [1.54, 2.89, 36.45], [1.54, 0.9, 36.45], [1.54, 11.41, 36.45], [3.08, 2.89, 35.1], [3.07, 12.68, 34.38], [3.08, 2.89, 33.03], [1.54, 12.68, 33.03], [1.54, 10.69, 33.04], [1.54, 1.62, 33.03], [3.08, 12.68, 31.69], [3.07, 2.89, 30.96], [3.08, 12.68, 29.67], [1.54, 2.89, 29.63], [1.54, 0.9, 29.63], [1.54, 11.4, 29.64], [3.07, 2.88, 28.33], [3.08, 12.62, 27.61], [3.07, 2.88, 26.26], [1.54, 12.72, 26.34], [1.54, 10.75, 26.12], [1.54, 1.64, 26.46], [3.08, 0.14, 25.02]], "largest_force_eV_per_A": 0.062}, "notes_on_the_results": {"warnings": ["In the slab of SnO₂, the elements' potentials have shifted from the bulk's by amounts that differ by 0.30 eV, and their mean places its edges.", "The joined cell has next to no gap in r²SCAN, so the offsets depend on how the states there are filled."]}, "run_times": ["structure search with the learned potential PET-MAD and D3 (144 atoms): 321 s on 16 vCPUs (AMD EPYC).", "r²SCAN+rVV10 potentials and edges of a bulk crystal in our DFT code, 2 runs (2 to 6 atoms): 6 s each on 16 vCPUs (Intel Xeon).", "HSE06 band edges of a bulk crystal in our DFT code, 2 runs (2 to 6 atoms): 5 to 8 s each on 16 vCPUs (AMD EPYC, Intel Xeon).", "r²SCAN+rVV10 relaxation of a slab in our DFT code, 3 runs (72 to 144 atoms): 45 to 674 s each on 16 vCPUs (AMD EPYC, Intel Xeon).", "r²SCAN+rVV10 single point of a slab in our DFT code, 3 runs (72 to 144 atoms): 19 to 145 s each on 16 vCPUs (AMD EPYC)."]}